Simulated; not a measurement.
{"series": "Paramagnetic pairs with C on a site of B in bulk hexagonal BN, at the charge 0", "what_changes": "its partner (a small v is a vacancy)", "about": "These values are gathered from the members' own records, and the series may have further members that aren't given here. A pair of members is compared in the methods that have both. The methods disagree on it if two put it in opposite orders, each by more than any stated margin, and it's otherwise too close to tell if one is within that margin. Signs are counted likewise. A percentage is null where the mean size is within the margin. Agreement between methods doesn't show that they're right.", "quantities": [{"quantity": "the principal hyperfine coupling of ¹¹B, for the shell and along the axis where it's largest in HSE06, in MHz", "methods_and_checks": ["These are calculated by DFT in VASP, in HSE06, a dielectric-dependent PBE0, r²SCAN and PBEsol, all at HSE06's static structure, with no spin–orbit coupling. Even in the hybrids, a small isotropic part can be off by tens of per cent or more for that reason, as each record's tests on radicals show. Each cell has one k-point. For the same spin density a coupling goes as 1/S. Against measured couplings, HSE06's median error in size was 7% for nuclei other than transition-metal guests' own, which passed our check, and 39% for those, which missed it: d³ and d⁵ ions were too small, and the d⁷ and d⁸ ions of Co, Ni and Cu too large."], "members": [{"member": "Al_B, S = 1/2", "HSE06": 13.0, "DD-PBE0": 13.1, "r²SCAN": 16.9, "PBEsol": 12.5}, {"member": "N_B, S = 1/2", "HSE06": 22.7, "DD-PBE0": 22.8, "r²SCAN": 24.0, "PBEsol": 21.0}, {"member": "v_B, S = 1", "note": "perhaps not the lowest state", "HSE06": -11.1, "DD-PBE0": -11.2, "r²SCAN": -13.7, "PBEsol": -8.71}], "agreement": {"margin": 1.0, "all methods": {"on_each_member's_sign": {"agree": 3, "disagree": 0}, "on_each_pair's_order": {"agree": 3, "disagree": 0}}, "DD-PBE0 against HSE06": {"on_each_member's_sign": {"agree": 3, "disagree": 0}, "on_each_pair's_order": {"agree": 3, "disagree": 0}, "mean_difference": 0.0333, "mean_absolute_difference_as_percent_of_the_mean_size": 0.6, "mean_absolute_difference_in_changes_between_members_as_percent_of_their_mean_size": 0.6}, "r²SCAN against HSE06": {"on_each_member's_sign": {"agree": 3, "disagree": 0}, "on_each_pair's_order": {"agree": 3, "disagree": 0}, "mean_difference": 0.867, "mean_absolute_difference_as_percent_of_the_mean_size": 16.7, "mean_absolute_difference_in_changes_between_members_as_percent_of_their_mean_size": 19.2}, "PBEsol against HSE06": {"on_each_member's_sign": {"agree": 3, "disagree": 0}, "on_each_pair's_order": {"agree": 3, "disagree": 0}, "mean_difference": 0.0633, "mean_absolute_difference_as_percent_of_the_mean_size": 9.8, "mean_absolute_difference_in_changes_between_members_as_percent_of_their_mean_size": 12.1}}}, {"quantity": "the principal hyperfine coupling of ¹⁴N, for the shell and along the axis where it's largest in HSE06, in MHz", "methods_and_checks": ["These are calculated by DFT in VASP, in HSE06, a dielectric-dependent PBE0, r²SCAN and PBEsol, all at HSE06's static structure, with no spin–orbit coupling. Even in the hybrids, a small isotropic part can be off by tens of per cent or more for that reason, as each record's tests on radicals show. Each cell has one k-point. For the same spin density a coupling goes as 1/S. Against measured couplings, HSE06's median error in size was 7% for nuclei other than transition-metal guests' own, which passed our check, and 39% for those, which missed it: d³ and d⁵ ions were too small, and the d⁷ and d⁸ ions of Co, Ni and Cu too large."], "members": [{"member": "Al_B, S = 1/2", "HSE06": -5.79, "DD-PBE0": -5.92, "r²SCAN": -4.17, "PBEsol": -4.07}, {"member": "N_B, S = 1/2", "HSE06": 124.0, "DD-PBE0": 125.0, "r²SCAN": 144.0, "PBEsol": 92.2}, {"member": "v_B, S = 1", "note": "perhaps not the lowest state", "HSE06": 87.8, "DD-PBE0": 88.3, "r²SCAN": 95.0, "PBEsol": 74.5}], "agreement": {"margin": 1.0, "all methods": {"on_each_member's_sign": {"agree": 3, "disagree": 0}, "on_each_pair's_order": {"agree": 3, "disagree": 0}}, "DD-PBE0 against HSE06": {"on_each_member's_sign": {"agree": 3, "disagree": 0}, "on_each_pair's_order": {"agree": 3, "disagree": 0}, "mean_difference": 0.457, "mean_absolute_difference_as_percent_of_the_mean_size": 0.7, "mean_absolute_difference_in_changes_between_members_as_percent_of_their_mean_size": 0.9}, "r²SCAN against HSE06": {"on_each_member's_sign": {"agree": 3, "disagree": 0}, "on_each_pair's_order": {"agree": 3, "disagree": 0}, "mean_difference": 9.61, "mean_absolute_difference_as_percent_of_the_mean_size": 13.2, "mean_absolute_difference_in_changes_between_members_as_percent_of_their_mean_size": 14.2}, "PBEsol against HSE06": {"on_each_member's_sign": {"agree": 3, "disagree": 0}, "on_each_pair's_order": {"agree": 3, "disagree": 0}, "mean_difference": -14.5, "mean_absolute_difference_as_percent_of_the_mean_size": 21.5, "mean_absolute_difference_in_changes_between_members_as_percent_of_their_mean_size": 25.8}}}]}